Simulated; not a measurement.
{"title": "Diffusion of Ni through V₂AlC, as an interstitial", "series": ["Guests in V₂AlC, between the sites", "Ni in conducting carbides, between the sites"], "method": "Plane-wave PAW DFT in our DFT code, in a neutral periodic cell of the ideal crystal, of fixed size, at 0 K, with no zero-point energy or spin–orbit coupling. The learned potential PET-OMat-S 1.0 proposed starting structures, and gives none of the values. r²SCAN relaxed them with quicker settings: a 2×2×2 k-mesh, a smearing of 0.2 eV, coarser grids, larger cores for a host's late metals, and plane waves that fade out around 390 eV. r²SCAN's energies are single points at those structures, on a 6×6×5 mesh (interpolated from a coarser one) with that cutoff at 510 eV and a search for lower electronic and magnetic states, and are extrapolated from a smearing of 0.1 eV to none. PBEsol, RPBE and optB86b-vdW gave single points on the coarse mesh, with spin only where r²SCAN has moments and with those structures stretched to each one's own lattice, and take r²SCAN's correction for the mesh. HSE06 did likewise at r²SCAN's lattice, for r²SCAN's lowest form and highest saddle alone, though a hybrid on so coarse a mesh is unreliable in a conductor.", "search": "The potential found 12 forms and tried 38 paths between them. r²SCAN then made 13 relaxations, screened the saddles that could matter by single points, and made 6 climbing-image elastic bands, from bent starts. No saddle's vibrations were calculated. The search lets the guest push out a host atom that stays near, but adds no other defect to the ideal crystal. This is diffusion through the perfect lattice, while in a real film grain boundaries are often much faster.", "definitions": "The migration barrier is the highest saddle of the lowest path found on which the guest can travel without end, over the defect's lowest form. The highest saddle over the guest's own element is the solution energy plus the barrier. The guest comes from face-centred cubic Ni, whose atoms' moments, in μB, are 0.7 in r²SCAN, 0.6 in PBEsol, 0.7 in RPBE and 0.6 in optB86b-vdW. The host's formation energy takes its carbon from diamond. A relaxation volume is by how much the defect would swell the crystal at a fixed shape (which the bulk modulus also assumes), and directions are on the conventional cell's three axes.", "known_errors": "Interstitials' barriers in compounds haven't been checked against measurements. In tests, a final mesh 1.6 times as dense moved 9 barriers by 0.01 eV on average (0.4% of their size, and 0.03 eV at most), and 21 vacancies' formation energies by 0.03 eV on average (1.4% of their size, and 0.13 eV at most). Cells of twice the size moved 14 barriers by 0.09 eV on average (3.0% of their size, and 0.39 eV at most), and 12 vacancies' formation energies by 0.07 eV on average (2.3% of their size, and 0.29 eV at most). VASP in our DFT code's place moved 7 barriers by 0.01 eV on average (0.3% of their size, and 0.02 eV at most), and 4 vacancies' formation energies by 0.01 eV on average (0.3% of their size, and 0.02 eV at most). The search can miss a lower path or form. Of 53 routes that a test searched again, twice as hard and with other potentials, 4 ended with a saddle or a resting form over 0.1 eV lower, and 2 with one that much higher, by up to 23% of the barrier. ", "host": {"name": "V₂AlC", "structure": "layered MAX phase", "space_group": "P6_3/mmc (194)", "r²SCAN lattice constants, Å": [2.886, 2.886, 13.119], "r²SCAN bulk modulus, GPa": 185, "supercell": "128 sites, at least 11.54 Å from their images", "formation energy, eV per atom": {"r²SCAN": -0.62, "PBEsol": -0.58, "RPBE": -0.56, "optB86b-vdW": -0.57}}, "values": {"migration barrier, eV": {"r²SCAN": 0.76, "PBEsol": 0.72, "RPBE": 0.65, "optB86b-vdW": 0.69, "HSE06": 0.8}, "solution energy, eV": {"r²SCAN": 1.45, "PBEsol": 1.43, "RPBE": 1.38, "optB86b-vdW": 1.34}, "highest saddle over the guest's own element, eV": {"r²SCAN": 2.2, "PBEsol": 2.16, "RPBE": 2.03, "optB86b-vdW": 2.02}, "directions": "That barrier is for travel within the (0 0 1) plane or any equivalent.", "migration barrier in all three dimensions (an upper bound), eV": {"r²SCAN": 6.18, "PBEsol": 6.18, "RPBE": 5.93, "optB86b-vdW": 6.1}, "agreement": "r²SCAN, PBEsol, RPBE and optB86b-vdW put the migration barrier from 0.65 to 0.76 eV, a spread of 14% of r²SCAN's value."}, "rates": {"about": "Each is log₁₀ of a rate in s⁻¹, as ν exp(−E/kT) with that functional's energy. ν is 2.7 THz, the frequency in a sine-shaped well of the limiting hop's r²SCAN height, length and mass. That leaves out the entropy and the number of equivalent hops, which can add two or more decades, and an error of 0.1 eV is 0.75 decades at 400 °C.", "one interstitial's passages over the highest saddle": {"100 °C": {"r²SCAN": 2.2, "PBEsol": 2.7, "RPBE": 3.7, "optB86b-vdW": 3.2}, "400 °C": {"r²SCAN": 6.8, "PBEsol": 7.0, "RPBE": 7.6, "optB86b-vdW": 7.3}, "800 °C": {"r²SCAN": 8.9, "PBEsol": 9.0, "RPBE": 9.4, "optB86b-vdW": 9.2}}}, "the lowest form, in r²SCAN": {"form": "The guest lies off the sites, 1.66 Å from the nearest.", "guest's nearest atoms' distances, Å": {"Al": [2.1, 2.11, 2.11], "V": [2.69, 2.69, 2.69, 2.69, 2.69, 2.69]}, "guest's moment, μB": 0.0, "relaxation volume, Å³": 10.4, "atoms around the guest (x y z from it, Å)": "Al 1.82 1.05 0.00; Al -1.82 1.05 0.00; Al 0.00 -2.11 0.00; V 0.00 1.65 2.13; V 1.43 -0.83 2.13; V 0.00 1.65 -2.13; V 1.43 -0.83 -2.13; V -1.43 -0.83 2.13; V -1.43 -0.83 -2.13; C 0.00 0.00 3.27; C 0.00 0.00 -3.27; Al -2.89 -1.67 0.00; Al 0.00 3.34 0.00; Al 2.89 -1.67 0.00"}, "the highest saddle, in r²SCAN": {"on a hop in which": "the guest moves 2.88 Å", "guest's nearest atoms' distances, Å": {"Al": [2.1, 2.3, 2.31], "V": [2.36, 2.37]}, "guest's moment, μB": 0.0, "relaxation volume, Å³": 11.7, "atoms around the guest (x y z from it, Å)": "Al 0.02 -2.10 0.00; Al -1.46 1.78 0.00; Al 1.49 1.77 0.00; V 0.02 0.93 2.18; V 0.02 0.93 -2.18; Al -2.78 -0.77 0.00; Al 2.82 -0.77 0.00; V -1.43 -1.63 2.15; V -1.43 -1.63 -2.15; V 1.46 -1.63 2.15; V 1.46 -1.63 -2.15"}, "path": {"about": "Energies here are r²SCAN's with the quicker settings, over form A, which is the lowest with the final ones. These hops can be repeated without end, and each round advances the guest by 2.5 Å along [1 2 0] on average.", "forms": {"A": {"energy, eV": 0.0, "form": "The guest lies off the sites, 1.66 Å from the nearest."}}, "hops": [{"from": "A", "to": "A", "in which": "the guest moves 2.88 Å", "top, eV": 0.75}]}, "run_times": ["r²SCAN relaxation of the perfect supercell, in our DFT code (128 atoms): 65 s on 16 vCPUs (AMD EPYC).", "r²SCAN single points at the full cutoff, on the fine mesh with a search for lower electronic states, and on the coarse mesh, in our DFT code, 4 runs (128 to 129 atoms): 933 to 3,534 s each on 32 vCPUs (AMD EPYC, Intel Xeon).", "single points in PBEsol, RPBE, optB86b-vdW, in our DFT code, 2 runs (128 to 129 atoms): 156 to 4,341 s each on 8 vCPUs (AMD EPYC, Intel Xeon).", "relaxations of a reference crystal or molecule in each functional, in our DFT code, 10 runs (1 to 8 atoms): 5 to 65 s each on 8 vCPUs (AMD EPYC, Intel Xeon).", "a search for forms and paths with the learned potential PET-OMat-S 1.0, which only proposes structures (129 atoms): 1,444 s on 8 vCPUs (AMD EPYC).", "a stretch of the search for the lowest path, which is many r²SCAN relaxations and elastic bands, in our DFT code, 3 runs (129 atoms): 1,990 to 3,039 s each on 16 vCPUs (AMD EPYC).", "single points in HSE06, in our DFT code (129 atoms): 61 s on one H100."]}